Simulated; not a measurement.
{"formula": "Y9Al3O2", "space_group": "P-3m1", "property": "Bader charges", "method": {"name": "r²SCAN, with Bader's analysis of the density", "program": "our DFT code", "known_error": "In our tests on over 100 crystals, our DFT code's and VASP's mean charges of an element differed by 0.01 e in the median, and by about 0.3 e at most, in perchlorates, where our DFT code's match a calculation with all the electrons."}, "notes": ["Sites are numbered by element in the order of the structure's list, and are given only where an element's atoms differ by 0.05 e or more.", "A Bader charge is not an oxidation state: in a salt it's usually smaller, and in an alloy it also counts how the atoms share the space.", "Our own script averages the atoms' charges, and gives any maximum of the density on a bond between two like atoms of a non-metal or metalloid to those atoms.", "Electrons between the atoms, as in an electride, count as an atom's unless the density has a maximum there."], "caution": "The crystal's structure or ground state is in some doubt; see the notes after the results.", "values": {"mean_charges_e": {"Y": 1.17, "Al": -2.26, "O": -1.61}, "charges_of_unlike_sites_e": {"Y1": 1.33, "Y2": 1.09}, "mean_basin_volumes_Å3": {"Y": 19.5, "Al": 39.8, "O": 12.7}, "electrons_outside_the_atoms_per_formula_unit": 0.56}, "structure": {"cell": {"a": 6.738, "c": 8.26}, "sites": [["Y", "3e", 0.5, 0, 0], ["Y", "6i", 0.1675, 0.8325, 0.3325], ["Al", "1a", 0, 0, 0], ["Al", "2d", "1/3", "2/3", 0.6669], ["O", "2d", "1/3", "2/3", 0.1587]], "relaxed_in": "r²SCAN", "starting_structure": "a guess, made by putting other elements into a known structure and scaling its cell"}, "ground_state": {"method": "r²SCAN", "program": "our DFT code", "energy_above_hull_meV_per_atom": 49, "magnetic_order": "ferromagnetic"}, "notes_on_the_results": {"notes": ["The density has maxima away from the nuclei, whose 0.56 electrons per formula unit belong to no atom.", "The remaining notes are on the crystal's structure and ground state.", "DFT often gives a metal weak moments that the real one lacks, so this one's may not be real."]}, "run_times": {"this_property": ["Our DFT code, r²SCAN single point with Bader charges (14 atoms, 288 k-points, spin-polarised): 25 s on 16 vCPUs (AMD EPYC)."]}}